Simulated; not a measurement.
{"series": "Wet etching by HF₂⁻, with 3 further water molecules: Ge–SiH₃, with F or SiH₃ on the centre", "what_changes": "the number of SiH₃ groups on the centre", "about": "These values are gathered from the members' own records, and the series may have further members that aren't given here. A pair of members is compared in the methods that have both. The methods disagree on it if two put it in opposite orders, each by more than any stated margin, and it's otherwise too close to tell if one is within that margin. Signs are counted likewise. A percentage is null where the mean size is within the margin. Agreement between methods doesn't show that they're right.", "quantities": [{"quantity": "the free-energy barrier at 25 °C, in kJ/mol, as the largest rise from the separate reactants, their complex or an intermediate", "methods_and_checks": ["Each cluster is a free molecule, whose name gives the bond that breaks after a dash, or as atoms 1 and 2 of its SMILES, and one step's rate isn't a film's etch rate. The functionals' values are def2-TZVPD single points by PySCF 2.15.1, in SMD water unless another continuum is named, on B3LYP-D4's structures, which a learned potential proposed, and with B3LYP-D4's vibrations. Any CCSD(T) is Psi4 1.11's DLPNO, with MP2's correction to the basis limit and ωB97M-V's solvation. The separate reactants are the cluster alone, and the etchant with its waters, each at 1 mol/L but for water, which is pure. Every method's barrier is along the path whose top is the lowest found by ωB97M-V, though it may start from a minimum beside that path, and every method's highest free energy is on that same path, which needn't be the lowest by the other methods. These calculations missed their check against measurements. ωB97M-V's barriers are 13 kJ/mol (17%) off on average for molecules in water, and order 49 of 53 clearly different pairs rightly, but its differences are about as far off as the measured ones are large. Against films' etch rates it's 27 kJ/mol (30%) off for Si, Ge and their compounds, and 44 (54%) too low for metals' oxides. It orders only 24 of 35 clear pairs of films rightly, and wrongly makes nitride faster than silica in dilute HF, and Ge slower than Si in H₂O₂."], "members": [{"member": "GeF₃–SiH₃", "note": "Associative.", "ωB97M-V": 142.7, "PBE0-D3(BJ)": 139.6, "r²SCAN-D4": 115.8, "LC-ωPBE-D3(BJ)": 150.8, "ωB97M-V in C-PCM": 136.5}, {"member": "Ge(SiH₃)F₂–SiH₃", "note": "Associative. Its record lists a doubt.", "ωB97M-V": 151.1, "PBE0-D3(BJ)": 152.9, "r²SCAN-D4": 135.4, "LC-ωPBE-D3(BJ)": 171.6, "ωB97M-V in C-PCM": 153.4}, {"member": "Ge(SiH₃)₂F–SiH₃", "note": "Direct.", "ωB97M-V": 153.0, "PBE0-D3(BJ)": 160.8, "r²SCAN-D4": 145.5, "LC-ωPBE-D3(BJ)": 170.1, "ωB97M-V in C-PCM": 158.1}, {"member": "Ge(SiH₃)₃–SiH₃", "note": "Direct.", "ωB97M-V": 187.3, "PBE0-D3(BJ)": 193.8, "r²SCAN-D4": 183.5, "LC-ωPBE-D3(BJ)": 204.3, "ωB97M-V in C-PCM": 189.4}], "agreement": {"margin": 4.0, "all methods": {"on_each_member's_sign": {"agree": 4, "disagree": 0}, "on_each_pair's_order": {"agree": 5, "disagree": 0, "too_close_to_tell": 1}}, "PBE0-D3(BJ) against ωB97M-V": {"on_each_member's_sign": {"agree": 4, "disagree": 0}, "on_each_pair's_order": {"agree": 5, "disagree": 0, "too_close_to_tell": 1}, "mean_difference": 3.25, "mean_absolute_difference_as_percent_of_the_mean_size": 3.0, "mean_absolute_difference_in_changes_between_members_as_percent_of_their_mean_size": 27.6}, "r²SCAN-D4 against ωB97M-V": {"on_each_member's_sign": {"agree": 4, "disagree": 0}, "on_each_pair's_order": {"agree": 5, "disagree": 0, "too_close_to_tell": 1}, "mean_difference": -13.5, "mean_absolute_difference_as_percent_of_the_mean_size": 8.5, "mean_absolute_difference_in_changes_between_members_as_percent_of_their_mean_size": 57.1}, "LC-ωPBE-D3(BJ) against ωB97M-V": {"on_each_member's_sign": {"agree": 4, "disagree": 0}, "on_each_pair's_order": {"agree": 5, "disagree": 0, "too_close_to_tell": 1}, "mean_difference": 15.7, "mean_absolute_difference_as_percent_of_the_mean_size": 9.9, "mean_absolute_difference_in_changes_between_members_as_percent_of_their_mean_size": 27.5}, "ωB97M-V in C-PCM against ωB97M-V": {"on_each_member's_sign": {"agree": 4, "disagree": 0}, "on_each_pair's_order": {"agree": 5, "disagree": 0, "too_close_to_tell": 1}, "mean_difference": 0.825, "mean_absolute_difference_as_percent_of_the_mean_size": 2.5, "mean_absolute_difference_in_changes_between_members_as_percent_of_their_mean_size": 25.1}}}, {"quantity": "the path's highest free energy above the separate reactants at 25 °C, in kJ/mol", "methods_and_checks": ["Each cluster is a free molecule, whose name gives the bond that breaks after a dash, or as atoms 1 and 2 of its SMILES, and one step's rate isn't a film's etch rate. The functionals' values are def2-TZVPD single points by PySCF 2.15.1, in SMD water unless another continuum is named, on B3LYP-D4's structures, which a learned potential proposed, and with B3LYP-D4's vibrations. Any CCSD(T) is Psi4 1.11's DLPNO, with MP2's correction to the basis limit and ωB97M-V's solvation. The separate reactants are the cluster alone, and the etchant with its waters, each at 1 mol/L but for water, which is pure. Every method's barrier is along the path whose top is the lowest found by ωB97M-V, though it may start from a minimum beside that path, and every method's highest free energy is on that same path, which needn't be the lowest by the other methods. These calculations missed their check against measurements. ωB97M-V's barriers are 13 kJ/mol (17%) off on average for molecules in water, and order 49 of 53 clearly different pairs rightly, but its differences are about as far off as the measured ones are large. Against films' etch rates it's 27 kJ/mol (30%) off for Si, Ge and their compounds, and 44 (54%) too low for metals' oxides. It orders only 24 of 35 clear pairs of films rightly, and wrongly makes nitride faster than silica in dilute HF, and Ge slower than Si in H₂O₂."], "members": [{"member": "GeF₃–SiH₃", "ωB97M-V": 142.7, "PBE0-D3(BJ)": 139.6, "r²SCAN-D4": 105.5, "LC-ωPBE-D3(BJ)": 150.8, "ωB97M-V in C-PCM": 134.3}, {"member": "Ge(SiH₃)F₂–SiH₃", "ωB97M-V": 151.1, "PBE0-D3(BJ)": 152.9, "r²SCAN-D4": 135.4, "LC-ωPBE-D3(BJ)": 171.6, "ωB97M-V in C-PCM": 153.4}, {"member": "Ge(SiH₃)₂F–SiH₃", "ωB97M-V": 153.0, "PBE0-D3(BJ)": 160.8, "r²SCAN-D4": 145.5, "LC-ωPBE-D3(BJ)": 170.1, "ωB97M-V in C-PCM": 158.1}, {"member": "Ge(SiH₃)₃–SiH₃", "ωB97M-V": 187.3, "PBE0-D3(BJ)": 193.8, "r²SCAN-D4": 183.5, "LC-ωPBE-D3(BJ)": 204.3, "ωB97M-V in C-PCM": 189.4}], "agreement": {"margin": 4.0, "all methods": {"on_each_member's_sign": {"agree": 4, "disagree": 0}, "on_each_pair's_order": {"agree": 5, "disagree": 0, "too_close_to_tell": 1}}, "PBE0-D3(BJ) against ωB97M-V": {"on_each_member's_sign": {"agree": 4, "disagree": 0}, "on_each_pair's_order": {"agree": 5, "disagree": 0, "too_close_to_tell": 1}, "mean_difference": 3.25, "mean_absolute_difference_as_percent_of_the_mean_size": 3.0, "mean_absolute_difference_in_changes_between_members_as_percent_of_their_mean_size": 27.6}, "r²SCAN-D4 against ωB97M-V": {"on_each_member's_sign": {"agree": 4, "disagree": 0}, "on_each_pair's_order": {"agree": 5, "disagree": 0, "too_close_to_tell": 1}, "mean_difference": -16.0, "mean_absolute_difference_as_percent_of_the_mean_size": 10.1, "mean_absolute_difference_in_changes_between_members_as_percent_of_their_mean_size": 79.9}, "LC-ωPBE-D3(BJ) against ωB97M-V": {"on_each_member's_sign": {"agree": 4, "disagree": 0}, "on_each_pair's_order": {"agree": 5, "disagree": 0, "too_close_to_tell": 1}, "mean_difference": 15.7, "mean_absolute_difference_as_percent_of_the_mean_size": 9.9, "mean_absolute_difference_in_changes_between_members_as_percent_of_their_mean_size": 27.5}, "ωB97M-V in C-PCM against ωB97M-V": {"on_each_member's_sign": {"agree": 4, "disagree": 0}, "on_each_pair's_order": {"agree": 5, "disagree": 0, "too_close_to_tell": 1}, "mean_difference": 0.275, "mean_absolute_difference_as_percent_of_the_mean_size": 2.8, "mean_absolute_difference_in_changes_between_members_as_percent_of_their_mean_size": 30.0}}}]}